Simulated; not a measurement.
{"material": "P6/mmm NbB₂(10-11) on P6₃mc CdSe(0001)A", "family": "metals on semiconductors and insulators", "design": {"substrate": "CdSe", "film": "NbB2", "fit": 1}, "method": "One abrupt interface between two stoichiometric slabs in vacuum, at 0 K, with the film strained to the substrate. Indices are on the axes of each space group's standard setting. Each crystal was relaxed beforehand in r²SCAN+rVV10 in VASP. The learned potential PET-MAD ranked its faces and endings, and with D3 chose the arrangement, and but for magnetic metals and some other magnets set the film's thinning and inner displacements and each slab's far face, which DFT holds as they are. r²SCAN+rVV10 in our DFT code (PAW, 480 eV, dipole correction) relaxed up to 6 Å on each side of the interface, and the same atoms of each slab alone, for up to three pairs of endings. The values are those of the pair with the highest work of separation less the cost of its two cuts, which is the potential's less what the bare slabs gain in DFT. Band edges are those of the unstrained bulk crystals in HSE06, plus any spin–orbit shift from r²SCAN in VASP, lined up by the atoms' potentials in each slab's middle, and followed to the interface along any field there.", "check_against_measurements": {"summary": "The barriers were compared with published measurements on 249 pairs, whatever face was measured and with a pair's two barriers related by its measured gap, and were 0.45 eV off for electrons and 0.53 for holes (root mean square), with the largest misses on wide gaps. Their differences between two substrates under one metal beat predicting none, though for electrons only narrowly without the gaps of over 5 eV, but those between two metals on one substrate didn't: they were 0.44 eV off against 0.38, though 70% of those measured at 0.2 eV or more had the right sign. The works were compared with those of 62 pairs, mostly from liquid drops on ceramics or glass and then raised by 28% (the median by which the solid metals' calculated surface energies exceed their liquids' measured surface tensions), and were 0.76 J/m² too high on average, most of all on nitrides, SiC and diamond, and their differences were worse than predicting none (1.04 against 0.54 J/m²). The dipole is unchecked. Where two metals' barriers were calculated to differ by 0.65 eV or more, the measured difference was typically a third of that, so a ranking of metals is the calculation's, and may not hold in real contacts. The 25 electron barriers that were calculated at 0.6 eV or less, with 1.5 eV or more for holes, were 0.5 eV too low on average. About a fifth of the library was added after this comparison: most of its magnets, ordered alloys and semimetals, every crystal of over 24 atoms, and those with Pr, Nd or a noble gas. Eleven electron barriers with those metals, seven of them Cr's, were then 0.77 eV off, or 0.43 without Cr on BN, which was 2.2 eV too low. Three more were stopped unfinished.", "properties": {"electron barrier": {"bar": "missed, with an error in a change of substrate of 0.63 eV, against a bar of 0.40 and 1.31 for predicting no change", "least_change_taken_as_resolved": "0.65 eV"}, "hole barrier": {"bar": "missed, with an error in a change of substrate of 0.80 eV, against a bar of 0.40 and 1.71 for predicting no change", "least_change_taken_as_resolved": "0.8 eV"}}, "failed": {"a barrier's change between two metals on one substrate": "an error of 0.44 eV, against a bar of 0.40 and 0.38 for predicting no change", "work of separation": "an error in a change of 1.04 J/m², against a bar of 0.45 and 0.54 for predicting no change"}}, "known_limit": "Against measurements of liquid metals on crystals with a gap, this method's works of separation did worse than predicting no change. They are those of ideal, clean faces, and can be many times the measured ones, above all on diamond, SiC and nitrides.", "warnings": ["Nothing tests how far the two crystals would react in time, or whether this interface could be grown. Other faces, endings or oxygen contents can give very different values."], "caution": "Some of these results are doubtful; see the notes after them.", "substrate": {"formula": "CdSe", "space_group": "P6_3mc", "lattice_lengths_A": [4.328, 4.328, 7.049], "face": "(0001)A", "cells_in_the_ending": 4, "outer_planes_before_relaxing": "Cd₃, Se₄ at 0.9 Å", "on_the_relaxed_bare_face": "each element's outermost atom lies at a depth of 0.0 Å for Se and 0.0 Å for Cd", "hse06_gap_eV": 1.46, "r2scan_rvv10_gap_without_spin_orbit_coupling_eV": 1.08, "spin_orbit_coupling_included": true, "bare_ionisation_energy_eV": 5.75, "bare_electron_affinity_eV": 4.29}, "film": {"formula": "NbB2", "space_group": "P6/mmm", "lattice_lengths_A": [3.098, 3.098, 3.32], "face": "(10-11)", "cells_in_the_ending": 1, "outer_planes_before_relaxing": "B, Nb at 0.3 Å, B at 0.7 Å, B at 2.1 Å", "on_the_relaxed_bare_face": "each element's outermost atom lies at a depth of 0.0 Å for B and 0.4 Å for Nb", "note": "The lattice lengths are the unstrained crystal's, and the bare levels the strained film's.", "bare_work_function_eV": 4.4}, "fit": "5 cells of NbB₂(10-11) on 4 of CdSe(0001)A, with [4-51-3] along [11-20], in 64.9 Å² and 146 atoms; the film is strained by +1.4% and −3.2% in the plane and +0.7% along its normal", "values": {"electron_barrier_eV": -0.15, "hole_barrier_eV": 1.6, "work_of_separation_J_per_m2": 0.83, "shortest_distance_across_A": 2.06, "interface_dipole_eV": 0.26}, "standard_errors": {"electron_barrier_eV": 0.2, "hole_barrier_eV": 0.2, "interface_dipole_eV": 0.2}, "definitions": {"electron_barrier_eV": "The substrate's conduction edge less the Fermi level.", "hole_barrier_eV": "The Fermi level less the substrate's valence edge.", "work_of_separation_J_per_m2": "The energy to part the interface into two relaxed slabs, with the film still strained.", "shortest_distance_across_A": "The shortest distance between an atom of the substrate and one of the film.", "interface_dipole_eV": "How far joining raises the film's levels against the substrate's, from where a common vacuum level puts them.", "standard_errors": "Rough allowances for tied endings, a field in a slab, charge in r²SCAN's bands or a semimetal's gap on the k-mesh. They aren't statistical, and leave out the method's own error."}, "search": ["the learned potential PET-MAD, with D3's dispersion, relaxed 32 placings of 2 pairs of endings, and has a work of separation of 1.05 J/m² for this one", "CdSe(0001)A is made neutral by a partly filled outer plane, and ends, before relaxing and in 4 cells of its face, in Cd₃, Se₄ at 0.9 Å", "NbB₂ ends, before relaxing and in one cell of its face, in B, Nb at 0.3 Å, B at 0.7 Å, B at 2.1 Å"], "other_endings": ["in the same DFT with CdSe ending in Se, Cd₄ at 2.7 Å, which ranks 0.04 J/m² behind: electron barrier 0.18 eV, hole barrier 1.28 eV, dipole −0.53 eV and work of separation 1.08 J/m², with a bare ionisation energy of 6.20 eV for CdSe and B–Se nearest across (its joined cell's furthest atom, of Se, moved 2.73 Å; less sure, for charge in r²SCAN's own bands, a rearranged joined cell and a rearranged bare slab)"], "bonding": "shortest distance across 2.06 Å (B–Se, the film's atom first); contacts within 1.17 times their covalent radii and 0.7 Å of both atoms' shortest: B–Se 1.5 per nm² at 2.06 Å, B–Cd 4.6 per nm² at 2.41–2.42 Å, Nb–Cd 3.1 per nm² at 3.08–3.09 Å", "structure": {"cell_A": [[8.657, 0.0, 0.0], [-4.328, 7.497, 0.0], [0.0, 0.0, 50.4]], "symbols": "Cd Se Se Se Se Cd Cd Cd Cd Se Se Se Se Cd Cd Cd Cd Se Se Se Se Cd Cd Cd Cd Se Se Se Se Cd Cd Cd Cd Se Se Se Se Cd Cd Cd Cd Se Se Se Se Cd Cd Cd Cd Se Se Se Se Cd Cd Cd B Nb B B Nb B B Nb B B Nb B B Nb B B Nb B B Nb B B Nb B B Nb B B Nb B B Nb B B Nb B B Nb B B Nb B B Nb B B Nb B B Nb B B Nb B B Nb B B Nb B B Nb B B Nb B B Nb B B Nb B B Nb B B Nb B B Nb B B Nb B B Nb B B Nb B", "substrate_atoms": 56, "positions_from_the_learned_potential_A": [[6.49, 3.73, 6.97], [6.5, 1.34, 8.0], [4.42, 4.94, 8.01], [2.17, 1.25, 7.77], [-0.09, 4.95, 7.99], [2.17, 6.24, 8.67], [4.15, 2.38, 8.97], [-2.16, 6.46, 8.97], [0.19, 2.4, 8.97], [2.16, 6.25, 11.39], [4.32, 2.49, 11.59], [-2.16, 6.26, 11.59], [0.01, 2.49, 11.59], [6.49, 1.25, 12.4], [4.33, 5.0, 12.4], [2.16, 1.25, 12.4], [0.0, 5.0, 12.4], [6.49, 1.25, 15.05], [4.33, 5.0, 15.05], [2.16, 1.25, 15.05], [0.0, 5.0, 15.05], [2.16, 6.25, 15.92], [4.33, 2.5, 15.92], [-2.16, 6.25, 15.92], [0.0, 2.5, 15.92], [2.16, 6.25, 18.57], [4.33, 2.5, 18.57], [-2.16, 6.25, 18.57], [0.0, 2.5, 18.57], [6.49, 1.25, 19.44], [4.33, 5.0, 19.44], [2.16, 1.25, 19.44], [0.0, 5.0, 19.44], [6.49, 1.25, 22.1], [4.33, 5.0, 22.1], [2.16, 1.25, 22.1], [0.0, 5.0, 22.1], [2.16, 6.25, 22.97], [4.33, 2.5, 22.97], [-2.16, 6.25, 22.97], [0.0, 2.5, 22.97], [2.24, 6.25, 25.61], [4.32, 2.48, 25.61], [-2.23, 6.24, 25.66], [-0.03, 2.42, 25.67], [6.41, 1.23, 26.6], [4.33, 4.91, 26.63], [2.2, 1.25, 26.54], [0.02, 4.99, 25.91], [6.44, 0.93, 29.17], [3.94, 4.97, 29.18], [2.31, 1.23, 29.17], [-0.32, 4.86, 30.55], [4.63, 2.6, 30.03], [-2.82, 6.4, 30.15], [-0.04, 1.95, 30.09], [5.63, 3.15, 43.43], [5.23, 5.46, 43.03], [4.01, 3.35, 43.0], [3.46, 2.39, 41.39], [5.68, 3.25, 41.03], [4.47, 1.14, 40.69], [4.77, 4.66, 39.29], [3.54, 2.54, 38.94], [5.79, 3.44, 38.59], [5.22, 2.45, 37.18], [4.88, 4.85, 36.84], [3.66, 2.73, 36.49], [-2.1, 4.76, 35.09], [5.34, 2.66, 34.74], [4.97, 5.02, 34.4], [4.42, 4.07, 32.85], [-2.0, 4.92, 32.73], [5.42, 2.8, 32.34], [3.03, 4.65, 43.43], [2.63, 6.96, 43.03], [1.41, 4.85, 43.0], [0.86, 3.89, 41.39], [3.09, 4.75, 41.03], [1.87, 2.64, 40.69], [2.17, 6.16, 39.29], [0.95, 4.04, 38.94], [3.2, 4.94, 38.59], [2.63, 3.95, 37.18], [2.28, 6.35, 36.83], [1.05, 4.23, 36.49], [3.96, 6.26, 35.09], [2.74, 4.15, 34.76], [2.37, 6.52, 34.38], [1.85, 5.57, 32.83], [4.07, 6.42, 32.76], [2.81, 4.28, 32.36], [0.44, 6.15, 43.43], [4.36, 0.96, 43.03], [-1.19, 6.34, 43.0], [-1.74, 5.39, 41.39], [0.49, 6.25, 41.03], [-0.73, 4.14, 40.69], [3.9, 0.16, 39.29], [-1.65, 5.54, 38.94], [0.6, 6.44, 38.59], [0.03, 5.45, 37.18], [4.01, 0.35, 36.83], [-1.54, 5.73, 36.49], [5.69, 0.27, 35.08], [0.14, 5.64, 34.73], [4.12, 0.52, 34.37], [-0.76, 7.09, 32.85], [5.81, 0.45, 32.71], [0.28, 5.88, 32.23], [-0.43, 1.65, 43.43], [-0.83, 3.96, 43.03], [6.61, 1.85, 43.0], [6.05, 0.89, 41.39], [-0.38, 1.75, 41.03], [2.73, 7.14, 40.69], [-1.29, 3.16, 39.29], [6.14, 1.05, 38.94], [-0.27, 1.94, 38.59], [7.82, 0.95, 37.18], [-1.18, 3.35, 36.84], [6.25, 1.24, 36.48], [0.5, 3.26, 35.09], [7.94, 1.16, 34.74], [-1.09, 3.51, 34.39], [7.01, 2.56, 32.87], [0.6, 3.43, 32.73], [-0.64, 1.29, 32.35], [2.17, 0.15, 43.43], [1.77, 2.46, 43.03], [0.55, 0.35, 43.0], [4.32, 6.89, 41.39], [2.22, 0.25, 41.03], [5.33, 5.64, 40.69], [1.3, 1.66, 39.29], [4.41, 7.04, 38.94], [2.33, 0.44, 38.59], [-2.57, 6.95, 37.18], [1.42, 1.85, 36.84], [-4.14, 7.23, 36.49], [3.1, 1.76, 35.09], [-2.45, 7.14, 34.75], [1.51, 2.01, 34.4], [0.97, 1.06, 32.86], [3.18, 1.96, 32.75], [-2.36, 7.3, 32.36]], "relaxed_positions_A": [[6.49, 3.73, 6.97], [6.5, 1.34, 8.0], [4.42, 4.94, 8.01], [2.17, 1.25, 7.77], [-0.09, 4.95, 7.99], [2.17, 6.24, 8.67], [4.15, 2.38, 8.97], [-2.16, 6.46, 8.97], [0.19, 2.4, 8.97], [2.16, 6.25, 11.39], [4.32, 2.49, 11.59], [-2.16, 6.26, 11.59], [0.01, 2.49, 11.59], [6.49, 1.25, 12.4], [4.33, 5.0, 12.4], [2.16, 1.25, 12.4], [0.0, 5.0, 12.4], [6.49, 1.25, 15.05], [4.33, 5.0, 15.05], [2.16, 1.25, 15.05], [0.0, 5.0, 15.05], [2.16, 6.25, 15.92], [4.33, 2.5, 15.92], [-2.16, 6.25, 15.92], [0.0, 2.5, 15.92], [2.16, 6.25, 18.57], [4.33, 2.5, 18.57], [-2.16, 6.25, 18.57], [0.0, 2.5, 18.57], [6.49, 1.25, 19.44], [4.33, 5.0, 19.44], [2.16, 1.25, 19.44], [0.0, 5.0, 19.44], [6.49, 1.25, 22.1], [4.33, 5.0, 22.1], [2.16, 1.25, 22.1], [0.0, 5.0, 22.1], [2.16, 6.25, 22.97], [4.33, 2.5, 22.97], [-2.16, 6.25, 22.97], [0.0, 2.5, 22.97], [2.24, 6.27, 25.6], [4.33, 2.54, 25.6], [-2.21, 6.3, 25.65], [-0.0, 2.44, 25.66], [6.42, 1.27, 26.58], [4.35, 4.98, 26.66], [2.23, 1.31, 26.61], [0.02, 5.01, 25.93], [6.43, 0.85, 29.13], [3.94, 5.03, 29.21], [2.37, 1.28, 29.23], [-0.33, 4.85, 30.5], [4.78, 2.67, 29.99], [-2.73, 6.4, 30.14], [-0.05, 1.92, 30.08], [5.65, 3.19, 43.42], [5.25, 5.5, 43.03], [4.03, 3.38, 43.0], [3.47, 2.43, 41.38], [5.7, 3.29, 41.02], [4.48, 1.18, 40.69], [4.78, 4.69, 39.28], [3.56, 2.58, 38.93], [5.81, 3.48, 38.58], [5.24, 2.49, 37.18], [4.87, 4.87, 36.84], [3.67, 2.76, 36.47], [-2.11, 4.76, 35.09], [5.32, 2.64, 34.71], [4.95, 5.01, 34.38], [4.4, 4.06, 32.79], [-2.01, 4.88, 32.72], [5.4, 2.78, 32.32], [3.05, 4.69, 43.42], [2.65, 7.0, 43.03], [1.43, 4.88, 43.0], [0.88, 3.92, 41.38], [3.1, 4.78, 41.02], [1.89, 2.68, 40.69], [2.18, 6.19, 39.28], [0.96, 4.08, 38.93], [3.21, 4.98, 38.58], [2.64, 3.99, 37.18], [2.28, 6.37, 36.84], [1.06, 4.26, 36.47], [3.95, 6.26, 35.08], [2.71, 4.12, 34.74], [2.35, 6.5, 34.37], [1.83, 5.55, 32.8], [4.04, 6.39, 32.72], [2.79, 4.26, 32.36], [0.45, 6.19, 43.42], [4.38, 1.0, 43.03], [-1.17, 6.38, 43.0], [-1.72, 5.42, 41.38], [0.51, 6.28, 41.02], [-0.71, 4.18, 40.69], [3.92, 0.2, 39.28], [-1.63, 5.58, 38.93], [0.62, 6.48, 38.58], [0.05, 5.49, 37.18], [4.02, 0.37, 36.83], [-1.53, 5.75, 36.47], [5.69, 0.26, 35.08], [0.13, 5.63, 34.72], [4.1, 0.5, 34.36], [-0.77, 7.06, 32.84], [5.78, 0.42, 32.7], [0.25, 5.84, 32.21], [-0.41, 1.69, 43.42], [-0.81, 4.0, 43.03], [6.62, 1.88, 43.0], [6.07, 0.93, 41.38], [-0.36, 1.79, 41.02], [2.75, 7.17, 40.69], [-1.28, 3.2, 39.28], [6.16, 1.08, 38.93], [-0.25, 1.98, 38.58], [7.84, 0.99, 37.18], [-1.18, 3.36, 36.84], [6.26, 1.26, 36.46], [0.49, 3.26, 35.08], [7.92, 1.14, 34.71], [-1.1, 3.51, 34.39], [6.99, 2.53, 32.85], [0.56, 3.41, 32.72], [-0.65, 1.27, 32.33], [2.18, 0.19, 43.42], [1.78, 2.5, 43.03], [0.56, 0.38, 43.0], [4.34, 6.92, 41.38], [2.24, 0.29, 41.02], [5.35, 5.67, 40.69], [1.32, 1.7, 39.28], [4.43, 7.08, 38.93], [2.35, 0.48, 38.58], [-2.55, 6.99, 37.18], [1.42, 1.86, 36.85], [-4.13, 7.26, 36.47], [3.09, 1.76, 35.07], [-2.47, 7.11, 34.73], [1.5, 2.0, 34.39], [0.96, 1.04, 32.83], [3.16, 1.93, 32.71], [-2.38, 7.27, 32.36]], "largest_force_eV_per_A": 0.033}, "notes_on_the_results": {"warnings": ["Alone, the slab of CdSe carries a field, by which its bare levels were moved 0.18 eV.", "CdSe's bare levels, and so the dipole, are those of its partly filled plane, and may be far from a real surface's. So may the line-up, where the crystals hardly bond.", "The Fermi level has reached r²SCAN's own conduction band, whose carriers hold it back, so the barriers are less sure. The edges are read just behind the relaxed atoms.", "A negative barrier's size isn't reliable, since the edges were corrected after the charge had settled, and the k-mesh misses the band's extremum. It means that there is little or no barrier, and that the other is about the gap.", "The joined cell has rearranged, moving an atom of Se in CdSe by 1.4 Å, and another search could end elsewhere."]}, "run_times": ["structure search with the learned potential PET-MAD and D3 (146 atoms): 228 s on 16 vCPUs (Intel Xeon).", "r²SCAN+rVV10 potentials and edges of a bulk crystal in our DFT code (4 atoms): 6 s on 16 vCPUs (AMD EPYC).", "HSE06 band edges of a bulk crystal in our DFT code (4 atoms): 26 s on 16 vCPUs (Intel Xeon).", "r²SCAN+rVV10 relaxation of a slab in our DFT code, 5 runs (56 to 146 atoms): 64 to 503 s each on 16 vCPUs (AMD EPYC, Intel Xeon).", "r²SCAN+rVV10 single point of a slab in our DFT code, 5 runs (56 to 146 atoms): 119 to 991 s each on 16 vCPUs (Intel Xeon)."]}